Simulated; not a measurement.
{"formula": "Bi2CrSe4", "space_group": "C2/m", "property": "orbital make-up of the electronic states", "method": {"name": "r²SCAN+rVV10, with Löwdin's projections of the states", "program": "our DFT code", "known_error": "In our tests on 61 crystals, our DFT code and VASP agreed within 0.05 eV on a centre and 1 point on a share nine times in ten, but another choice of orbitals often changes a share by 10 to 60% of itself, and typically moves a centre by 0.1 eV, or by 0.3 for an early metal's d and 0.7 for a metal's p."}, "notes": ["Our DFT code projects the states on free atoms' orbitals, made orthogonal by Löwdin's method, and our own script averages over energy, so counts and shares are approximate.", "A shell's centre is the mean energy of the middle 80% of its filled states, over all its element's atoms, and its marks are the means around their 10% and 90% points. Its count includes its share of the bonds, so a formally empty shell has one too.", "Energies are from the Fermi level, and states are counted down to −17 eV. A shell may have gaps between its marks, so its centre is a mean and needn't be a level. Weight in a distant band can pull a mark far out, and the centre too.", "Densities of states are of both spins, and are converged to about 5%, except beside narrow peaks and in dips. Those at the Fermi level are averaged over about 0.1 eV, so beside a steep edge they take in its tail.", "The rest of the states lies in shells that aren't named, such as most elements' outer s, or in no orbital, as between the atoms. Most metals' empty p shells aren't projected on, so their neighbours' counts and shares take in part of that weight.", "These states are calculated without spin–orbit coupling, which would split Bi 6p and Se 4p.", "The remaining notes are on the crystal's structure and ground state.", "Without a U, r²SCAN+rVV10 can turn an insulating sulfide or selenide with moments into a metal, as r²SCAN did GaV₄S₈ in our tests, though most such metals had no gap in HSE06 either.", "r²SCAN+rVV10 can give a metal moments that are too large, or that the real one lacks, and can choose the wrong order."], "values": {"filled_shells": {"Bi 6s": {"electrons_per_atom": 1.9, "centre_eV": -11.47, "lower_mark_eV": -14.8, "upper_mark_eV": -5.4}, "Bi 6p": {"electrons_per_atom": 2.3, "centre_eV": null, "lower_mark_eV": null, "upper_mark_eV": -2.3}, "Cr 3d": {"electrons_per_atom": 4.8, "centre_eV": -2.27, "lower_mark_eV": -4.5, "upper_mark_eV": -0.8}, "Se 4p": {"electrons_per_atom": 4.6, "centre_eV": -3.64, "lower_mark_eV": -6.0, "upper_mark_eV": -1.9}}, "states_at_the_fermi_level_per_eV_per_atom": 0.15, "mean_states_per_eV_per_atom_in_ranges_from_the_fermi_level": {"−1.5 to 0 eV": 0.2, "−0.3 to 0 eV": 0.21, "0 to 0.3 eV": 0.21, "0 to 1.5 eV": 0.47}, "shares_at_the_fermi_level_percent": {"Cr 3d": 41, "Se 4p": 28, "Bi 6p": 20, "Bi 6s": 1, "the rest": 9}, "states_at_the_fermi_level_per_eV_per_atom_of_its_element": {"Bi 6s": 0.007, "Bi 6p": 0.11, "Cr 3d": 0.43, "Se 4p": 0.075}}, "structure": {"cell": {"a": 13.061, "b": 4.071, "c": 15.099, "beta": 115.62}, "sites": [["Bi", "4i", 0.2178, 0, 0.3714], ["Bi", "4i", 0.3488, 0, 0.141], ["Cr", "2a", 0, 0, 0], ["Cr", "2c", 0, 0, 0.5], ["Se", "4i", 0.0137, 0, 0.1723], ["Se", "4i", 0.1617, 0, 0.6755], ["Se", "4i", 0.346, 0, 0.9568], ["Se", "4i", 0.4049, 0, 0.5576]], "relaxed_in": "r²SCAN+rVV10", "starting_structure": "a guess, made by putting other elements into another crystal's structure, and relaxing or resizing it with learned potentials"}, "ground_state": {"method": "r²SCAN+rVV10", "program": "our DFT code", "energy_above_hull_meV_per_atom": 59, "magnetic_order": "ferromagnetic"}, "notes_on_the_results": {"notes": ["Part of Bi 6p lies far down, among the s bands, which pull its lower mark down to −11.8 eV, and can pull its centre too, which comes out at −4.99 eV, so neither is given as a value.", "Within 1.5 eV of the Fermi level the density of states, per eV and atom and averaged over about 0.1 eV, is highest (0.89) at the lower end of that range. Unaveraged, it is under 0.002, as in a gap or a very light band, from about −0.97 to −0.62 eV.", "The remaining notes are on the crystal's structure and ground state.", "Spin–orbit coupling takes the ground state's density of states at the Fermi level from 0.15 to 0.23 per eV per atom."]}, "run_times": {"this_property": ["Our DFT code, r²SCAN+rVV10 single point with density of states (14 atoms, 9×9×9 k-mesh, 17×17×17 k-mesh for the density of states, spin-polarised): 11 min on 16 vCPUs (AMD EPYC)."]}}